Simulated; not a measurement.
{"formula": "Na4IrO5", "space_group": "P-1", "property": "altermagnetism and spin splitting", "method": {"name": "r²SCAN", "program": "dft", "known_error": "Its classing of a given order agreed with a second analysis for all 137 antiferromagnets in our tests, so it is as sure as the calculated order and structure."}, "notes": ["These values belong to the calculated collinear order, which may well not be the real one, and another order would have others.", "The values leave out spin–orbit coupling.", "The remaining notes are on the crystal's structure and ground state.", "With spin–orbit coupling a gap in r²SCAN is usually too narrow, so it needn't be nearer the real one than the gap without.", "The magnetic orders were compared without spin–orbit coupling, which is strong on Ir, and can change which is lowest.", "r²SCAN can choose the wrong magnetic order, or give one to a crystal that really has none."], "caution": "The crystal's structure or ground state is in some doubt; see the notes after the results.", "values": {"is_altermagnet": false, "largest_spin_moment_within_a_sphere_μB": 1.08}, "structure": {"cell": {"a": 5.617, "b": 5.631, "c": 8.433, "alpha": 109.2, "beta": 101.54, "gamma": 102}, "sites": [["Na", "1a", 0, 0, 0], ["Na", "1f", 0.5, 0, 0.5], ["Na", "2i", 0.0853, 0.198, 0.7041], ["Na", "2i", 0.202, 0.4001, 0.4008], ["Na", "2i", 0.2918, 0.5827, 0.0967], ["Ir", "2i", 0.3971, 0.8013, 0.7979], ["O", "2i", 0.1001, 0.6275, 0.8439], ["O", "2i", 0.1891, 0.8169, 0.5956], ["O", "2i", 0.3028, 0.0198, 0.2422], ["O", "2i", 0.3856, 0.1572, 0.9626], ["O", "2i", 0.4412, 0.4705, 0.6823]], "relaxed_in": "r²SCAN", "starting_structure": "a guess, made by putting other elements into another crystal's structure, and relaxing or resizing it with learned potentials"}, "ground_state": {"method": "r²SCAN", "program": "dft", "energy_above_hull_meV_per_atom": 0, "magnetic_order": "antiferromagnetic"}, "notes_on_the_results": {"notes": ["In the calculated order, spins are opposed in all of the Ir–Ir pairs at 3.21 Å. The real crystal's pattern can be another.", "It isn't an altermagnet, since a translation takes one spin's atoms to the other's, which makes the two spins' bands the same at every k-point. None of the orders that were searched is one.", "The remaining notes are on the crystal's structure and ground state.", "The ground state's band edges weren't searched for again with spin–orbit coupling, so its gap with that may be too wide.", "Without a U, the gap in r²SCAN of a compound with moments on an open d shell can be several times too narrow."]}}